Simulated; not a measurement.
{"material": "A monolayer of HfOF₂, of NbOI₂'s type, with 180° walls", "method": "Plane-wave PAW DFT in VASP, with static nuclei and no spin or spin–orbit coupling, for a free-standing layer. The layer's type of structure is assumed, and it may never have been made in that form. The FFT grids are set by hand, so that compared runs share them, and VASP warns wherever one is under its accurate size.", "definitions": "The layer has metal–oxygen chains along x, which halogens bridge along y, in a rectangular cell of 8 atoms. Its polar shift is the metals' along x, from midway between their oxygens. The pairing is the difference between the long and short metal–metal distances along y.", "known_errors": ["These walls weren't checked against measurements. Their energy follows the depth of the polar well, which differs widely between the methods."], "notes_on_the_results": {"doubts": ["No result for r²SCAN+rVV10: The layer has no polar well, and so no wall.", "No result for PBEsol: The layer has no polar well, and so no wall.", "No result for LDA: The layer has no polar well, and so no wall."]}, "run_times": ["r²SCAN+rVV10 relaxation in VASP, 4 runs (8 atoms): 252 to 8,893 s each on 16 vCPUs (AMD EPYC, Intel Xeon).", "PBEsol relaxation in VASP, 2 runs (8 atoms): 100 to 798 s each on 16 vCPUs (AMD EPYC).", "LDA relaxation in VASP, 2 runs (8 atoms): 124 to 785 s each on 16 vCPUs (AMD EPYC)."]}